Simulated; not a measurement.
{"formula": "Ac2NBr3", "space_group": "Ibam", "property": "orbital make-up of the electronic states", "method": {"name": "r²SCAN+rVV10, with Löwdin's projections of the states", "program": "our DFT code", "known_error": "In our tests on 61 crystals, our DFT code and VASP agreed within 0.05 eV on a centre and 1 point on a share nine times in ten, but another choice of orbitals often changes a share by 10 to 60% of itself, and typically moves a centre by 0.1 eV, or by 0.3 for an early metal's d and 0.7 for a metal's p."}, "notes": ["Our DFT code projects the states on free atoms' orbitals, made orthogonal by Löwdin's method, and our own script averages over energy, so counts and shares are approximate.", "A shell's centre is the mean energy of the middle 80% of its filled states, over all its element's atoms, and its marks are the means around their 10% and 90% points. Its count includes its share of the bonds, so a formally empty shell has one too.", "What a shell has below the lowest energy that is counted, as in the 2s bands of N, O and F, is left out, so its count can be short.", "Energies are from the valence-band top, and states are counted down to −12 eV. A shell may have gaps between its marks, so its centre is a mean and needn't be a level. Weight in a distant band can pull a mark far out, and the centre too.", "The shares of the highest filled and the lowest empty state are means over any states that are degenerate with them. Those within 0.3 eV can differ, since a flatter band nearby can outweigh that state.", "The rest of the states lies in shells that aren't named, such as most elements' outer s, or in no orbital, as between the atoms. Most metals' empty p shells aren't projected on, so their neighbours' counts and shares take in part of that weight.", "The d shell of Ac is wide enough to take in part of the neighbours' states, so its weight in the filled states can be too high.", "The f shell of Ac is empty in the free atom, so its count is mixed in from other states, and its weight in the filled states depends much on the projection.", "r²SCAN puts the empty f levels of Ac too low, so their share of the lowest empty states can be too high.", "These states are calculated without spin–orbit coupling, which would split Br 4p.", "The remaining notes are on the crystal's structure and ground state.", "The gap of a halide in r²SCAN+rVV10 is typically 25 to 35% too narrow, by our tests."], "caution": "The crystal's structure or ground state is in some doubt; see the notes after the results.", "structure": {"cell": {"a": 7.407, "b": 14.702, "c": 6.514}, "sites": [["Ac", "8j", 0.1712, 0.0915, 0], ["N", "4a", 0, 0, 0.25], ["Br", "4b", 0.5, 0, 0.25], ["Br", "8j", 0.2017, 0.807, 0]], "relaxed_in": "r²SCAN+rVV10", "starting_structure": "a guess, made by putting other elements into another crystal's structure, and relaxing or resizing it with learned potentials"}, "values": {"filled_shells": {"Ac 6d": {"electrons_per_atom": 1.4, "centre_eV": -1.97, "lower_mark_eV": -5.9, "upper_mark_eV": -0.3}, "Ac 5f": {"electrons_per_atom": 0.4, "centre_eV": -1.6, "lower_mark_eV": -5.8, "upper_mark_eV": -0.2}, "N 2p": {"electrons_per_atom": 3.8, "centre_eV": -0.38, "lower_mark_eV": -1.1, "upper_mark_eV": -0.2}, "Br 4p": {"electrons_per_atom": 5.3, "centre_eV": -2.58, "lower_mark_eV": -3.6, "upper_mark_eV": -1.4}}, "shares_within_0.3_eV_of_the_valence_band_top_percent": {"N 2p": 58, "Br 4p": 16, "Ac 6d": 14, "Ac 5f": 7, "the rest": 5}, "shares_within_0.3_eV_of_the_conduction_band_bottom_percent": {"Ac 6d": 78, "Ac 5f": 5, "Br 4p": 5, "the rest": 13}, "shares_of_the_highest_filled_state_percent": {"N 2p": 57, "Br 4p": 22, "Ac 6d": 9, "Ac 5f": 8, "the rest": 5}, "shares_of_the_lowest_empty_state_percent": {"Ac 6d": 81, "Br 4p": 5, "Ac 5f": 4, "the rest": 9}}, "ground_state": {"method": "r²SCAN+rVV10", "program": "our DFT code", "energy_above_hull_meV_per_atom": 0, "magnetic_order": "none"}, "notes_on_the_results": {"notes": ["The remaining notes are on the crystal's structure and ground state.", "Learned potentials relaxed some other structures of this formula and put them higher, and DFT didn't calculate them, so one may still be lower."]}, "run_times": {"this_property": ["Our DFT code, r²SCAN+rVV10 single point with density of states (12 atoms, 5×5×5 k-mesh, 10×10×10 k-mesh for the density of states): 72 s on 16 vCPUs (Intel Xeon)."]}}